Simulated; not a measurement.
{"formula": "Sr2V2O7", "space_group": "Cmc2_1", "property": "elastic stiffness", "method": {"name": "r²SCAN, from the stresses under small strains with the atoms relaxed, at 0 K", "program": "dft", "known_error": "In our tests of r²SCAN on semiconductors and insulators without moments, the bulk modulus was typically 6% from the measured one (167 crystals), and the shear modulus 4%, mostly too high (57)."}, "notes": ["The remaining notes are on the crystal's structure and ground state.", "The gap in r²SCAN is typically 20 to 30% too narrow, by our tests."], "caution": "Some of these results are doubtful; see the notes after them.", "values": {"bulk_modulus_GPa": null, "shear_modulus_GPa": null, "young_modulus_GPa": null, "poisson_ratio": null, "elastically_stable": null, "elastic_constants_GPa": null, "density_g_per_cm3": 4.65}, "structure": {"cell": {"a": 3.704, "b": 25.647, "c": 5.846}, "sites": [["Sr", "4a", 0, 0.0489, 0], ["Sr", "4a", 0, 0.1983, 0.3707], ["V", "4a", 0, 0.334, 0.4077], ["V", "4a", 0, 0.4333, 0.0029], ["O", "4a", 0, 0.0556, 0.5521], ["O", "4a", 0, 0.1532, 0.9677], ["O", "4a", 0, 0.2843, 0.6091], ["O", "4a", 0, 0.3005, 0.1673], ["O", "4a", 0, 0.3826, 0.8276], ["O", "4a", 0, 0.4047, 0.3032], ["O", "4a", 0, 0.4863, 0.811]], "relaxed_in": "r²SCAN", "starting_structure": "a guess, made by putting other elements into another crystal's structure, and relaxing or resizing it with learned potentials"}, "ground_state": {"method": "r²SCAN", "program": "dft", "energy_above_hull_meV_per_atom": 92, "magnetic_order": "none"}, "notes_on_the_results": {"notes": ["A strain of about 1% moves atoms by up to 0.17 Å, and that cell ends about 9 meV per atom below the relaxed crystal. So the crystal is unstable, or only a small barrier keeps it from a lower structure, and there are no reliable elastic constants. Atoms of the site V1, counting that element's sites in the structure's order, move furthest, one of them roughly along a, under the strain ε₃ = +1%, ε₆ = −1.5% (x along a and y in the plane of a and b).", "A linear fit to the stresses all the same gives, in GPa, C₁₁ = 244, C₁₂ = 68.8, C₁₃ = 99.3, C₂₂ = 165, C₂₃ = 32.2, C₃₃ = 129, C₄₄ = 26.2, C₅₅ = −37.3, C₆₆ = 17.2 (atoms relaxed under strains of about 1%, x along a and y in the plane of a and b). By those the crystal would be mechanically unstable, but such a fit can't show that it is. These numbers may be far off, and don't count as results.", "That fit includes the lower structure's stress, so its numbers aren't this crystal's.", "The remaining notes are on the crystal's structure and ground state.", "The crystal lies 92 meV per atom above another structure of this formula, in space group P4_1."]}, "run_times": {"this_property": ["r²SCAN relaxation in a fixed cell for the elastic constants, 6 runs (22 atoms, 80 k-points): from 31 s (7 steps) to 65 s (10 steps) on 16 vCPUs (AMD EPYC), summing to 4.7 min."]}}